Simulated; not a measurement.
{"reaction": "SnHCl + BH3 → SnH2 + BH2Cl", "what": "Exchange of ligands in the gas: Cl on Sn changes places with H on the B of BH3.", "about": "One reaction of two uncharged molecules in the gas. The first is a precursor for atomic layer or chemical vapour deposition, a fragment of one or the product of its earlier exchanges, and the other a co-reactant, etchant, by-product or radical that it may meet. Such reactions run where doses overlap, and are only analogues of those on a surface. The reaction was listed by rule, so the same pair may react faster in another way, and its molecules may never have been made. Each is taken as a monomer, though some, such as BH3 and many of Al's, dimerise. Formulas show which atoms are joined, and no multiple bonds.", "method": {"program": "PySCF 2.15.1, in Gaussian basis sets with density fitting. Elements beyond Kr have scalar-relativistic core potentials, and lighter ones no relativity.", "search": "The learned potential OrbMol-v2 searched each molecule's shapes, conformers and spins. It sought the path from random guesses with the bonds half made, and by drawing the free molecules together, and followed each saddle down on both sides. Isomers of one complex are taken to interconvert freely.", "structures": "The lowest few forms of each molecule and the lowest path's saddles were relaxed in ωB97X-D3(BJ), in def2-TZVP with def2-SVP on C and H. So were that path's intermediates, and the reactants' complex and the deepest one where the potential binds them by over 34 kJ/mol, in one whole spin. That functional also gave the harmonic vibrations (by finite differences), the dipoles, the Mayer bond orders and the Hirshfeld charges, whose free atoms are spherical, spin-restricted Hartree–Fock ones.", "energies": "Single points on those structures in def2-TZVPD, with no counterpoise correction. ωB97M-V is the main method, and each molecule has the spin that is lowest in it. Open shells are unrestricted, and so is a singlet saddle, pair's complex or molecule with a partly filled d shell, where ωB97X-D3(BJ) finds that lower. Those states were tested for stability only in that functional, from which the others start. The d⁰ molecules of Cr, Ru and Os were tested too, unless a doubt says otherwise, but are taken as open shells only where all four functionals prefer that by 8 kJ/mol or more, since exact exchange favours it. Other singlet molecules are restricted and untested. r²SCAN has no exact exchange, and usually puts barriers too low. Spin–orbit coupling is left out, but for the levels of free O, OH and halogen atoms, which are from separate first-order PBE0 runs in our DFT code.", "CCSD(T)": "On restricted Hartree–Fock orbitals with a frozen core, in def2-TZVPP, plus MP2's change on going to def2-QZVPP. It isn't extrapolated to a complete basis. Transition metals' outer s and p shells, and the d shells of Ga to Br and In to I, are correlated in these valence bases with no counterpoise correction, which overbinds their saddles and complexes (by up to 26 kJ/mol, or 39%, in a few tests in MP2).", "thermal_terms": "Ideal gases at 1 bar, of rigid rotors with unscaled harmonic vibrations, each in one conformer. The entropy of modes under about 100 cm⁻¹ is damped by Grimme's formula. All the methods share these terms.", "rates": "Transition-state theory from the free reactants over each saddle, with Eckart's tunnelling. That is in series with their meeting, as hard spheres 5 Å across, and with the products' parting, by detailed balance with such a meeting (or for a single product, with its falling apart at kT/h). They're forward rates, in the limit of high pressure, with any complex in a steady state. An error of 10 kJ/mol changes one eightfold at 300 °C. The shared entropies' error can be tenfold too, and isn't in the spread."}, "known_errors": ["Against measurements on small molecules, ωB97M-V missed three of our five marks. Its reaction enthalpies are off by 7 kJ/mol on average (8%) in 27 cases with no transition metal, which passed, and by 20 (24%) in 14 with one, which missed. Its 16 rates of abstraction are off threefold on average, which passed. Its 12 other rates are off twentyfold, and their changes between like cases by 106%, which missed. The worst are its only two of transition metals: Ti(NMe2)4 with NH3 is ten million times too slow, for no known reason, and Fe(CO)4 with H2, which changes spin, 20,000 times too fast. Its 20 activation energies are off by 7 kJ/mol (42%), which missed. In that order CCSD(T), which lacks that Ti case, is off by 6%, 16%, elevenfold, eightfold and 21%. Four more cases have no calculated rate. Nearly all the rates are of silanes and germanes, and none is of Mo, W, Ru, Rh or Ir, nor of an exchange between centres, a silylation, an addition to an oxo or a transfer of O.", "In 47 random cases with a rate, most of them small, a separate search from other random starts gave one over ten times higher in 1 (2%), by 300,000 times, and over ten times lower in 2.", "DFT refines only the potential's lowest saddle for a stage, unless that fails. "], "molecules": {"SnHCl": {"spin": "singlet", "reacting_bonds": ["Sn–Cl 2.36 Å, order 0.99"], "charges_e": ["Sn +0.39"], "dipole_D": 2.78, "symmetry_number": 1}, "BH3": {"spin": "singlet", "reacting_bonds": ["B–H 1.20 Å, order 0.98"], "charges_e": ["B +0.18"], "dipole_D": 0.0, "symmetry_number": 6}, "SnH2": {"spin": "singlet", "reacting_bonds": ["Sn–H 1.76 Å, order 0.97"], "charges_e": ["Sn +0.28"], "dipole_D": 0.59, "symmetry_number": 2}, "BH2Cl": {"spin": "singlet", "reacting_bonds": ["B–Cl 1.74 Å, order 1.32"], "charges_e": ["B +0.17"], "dipole_D": 0.64, "symmetry_number": 2}}, "reaction_enthalpy_at_298_K_kJ_mol": {"ωB97M-V": 34.6, "PW6B95-D3(BJ)": 37.8, "PBE0-D3(BJ)": 34.0, "r²SCAN-D4": 37.1, "CCSD(T)": 36.9, "range": "3.8 kJ/mol, 11% of their mean size", "signs": "agree"}, "of_which_zero_point_kJ_mol": -3.6, "reaction_entropy_at_298_K_J_mol_K": 2.0, "ωB97M-V_reaction_free_energy_at_1_bar_kJ_mol": {"100 °C": 33.9, "200 °C": 33.8, "300 °C": 33.6, "400 °C": 33.5}, "paths": [{"whole_spin": "singlet", "tries": 64, "path": "The lowest found. A lower one may exist.", "stages": [{"no_barrier": "On the potential the free reactants can fall together into the products' complex with no barrier. ωB97X-D3(BJ) single points at 24 places on that approach, from +0 to -103 kJ/mol over those molecules in their lowest spins, show none over 4 kJ/mol, though one between two of them wouldn't show, and that functional and basis tend to bind more than ωB97M-V does."}], "lowest_complexes_found": [{"what": "the reactants' complex", "enthalpy_over_the_free_reactants_at_298_K_kJ_mol": {"ωB97M-V": -142.9, "PW6B95-D3(BJ)": -156.6, "PBE0-D3(BJ)": -163.3, "r²SCAN-D4": -164.9, "range": "22.0 kJ/mol, 14% of their mean size", "signs": "agree"}, "entropy_at_298_K_J_mol_K": -142.6, "parting": ["Sn–Cl 2.36 Å, order 0.99", "B–H 1.28 Å, order 0.63"], "forming": ["Sn–H 2.03 Å, order 0.32", "B–Cl 3.68 Å, order 0.02"], "other_bonds_between_the_two": ["Sn–B 2.40 Å, order 0.42", "H–B 1.28 Å, order 0.63"], "charge_on_the_first_reactants_atoms_e": 0.23}]}], "rates": {"no_saddle": "The methods enter only by the reaction's free energy, so their agreement says nothing of the rate's error.", "°C": [100, 200, 300, 400], "log10_rate_constant_cm3_per_molecule_and_s": {"ωB97M-V": [-14.2, -13.1, -12.4, -11.9], "PW6B95-D3(BJ)": [-14.6, -13.5, -12.7, -12.1], "PBE0-D3(BJ)": [-14.1, -13.0, -12.3, -11.9], "r²SCAN-D4": [-14.5, -13.4, -12.6, -12.1], "CCSD(T)": [-14.5, -13.4, -12.6, -12.1], "range": [0.5, 0.5, 0.4, 0.2]}, "ωB97M-V_log10_chance_per_collision": [-5.0, -3.9, -3.3, -2.8], "ωB97M-V_limited_at_300_°C_by": "the products' parting, so this is only a ceiling, and the need to line up can make the real rate far lower"}, "doubts": ["Some of these results are doubtful; see the notes after them."], "notes_on_the_results": {"doubts": ["At 100 °C and 1 bar a complex's free energy in ωB97M-V is 89 kJ/mol under both the free reactants' and the products'. So once collisions have cooled it the pair can be held there, and the products may come far more slowly than this rate, which counts only free reactants."]}, "run_times": ["search over shapes, conformers and spins, with the learned potential OrbMol-v2, 4 runs (3 to 4 atoms): 9 to 13 s each on 4 vCPUs (AMD EPYC, Intel Xeon).", "ωB97X-D3(BJ) relaxations and vibrations, and single points in four functionals, in PySCF, 4 runs (3 to 4 atoms): 14 to 30 s each on 4 vCPUs (AMD EPYC, Intel Xeon).", "search for a reaction's path, with the learned potential OrbMol-v2 (7 atoms): 114 s on 16 vCPUs (AMD EPYC).", "ωB97X-D3(BJ) single points along a path, in PySCF (7 atoms): 69 s on 4 vCPUs (AMD EPYC).", "ωB97X-D3(BJ) relaxation of a complex, its vibrations, and single points in four functionals, in PySCF (7 atoms): 115 s on 4 vCPUs (AMD EPYC).", "CCSD(T) in a triple-zeta basis, and MP2 in that and a quadruple-zeta one, in PySCF, 4 runs (3 to 4 atoms): 5 to 46 s each on 4 vCPUs (AMD EPYC, Intel Xeon)."]}